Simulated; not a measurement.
{"series": "Ordered monolayers: R = undecyl; bare Ag(111); 5.56 molecules per nm²", "what_changes": "the head", "about": "These values are gathered from the members' own records, and the series may have further members that aren't given here. A pair of members is compared in the methods that have both. The methods disagree on it if two put it in opposite orders, each by more than any stated margin, and it's otherwise too close to tell if one is within that margin. Signs are counted likewise. A percentage is null where the mean size is within the margin. Agreement between methods doesn't show that they're right.", "quantities": [{"quantity": "the energy of the equation, per molecule, in eV", "methods_and_checks": ["Plane-wave PAW DFT in VASP 6.6.1, at 0 K with no vibrations. rev-vdW-DF2 relaxed the structures, and r²SCAN+rVV10, optB88-vdW and BEEF-vdW are single points on those. These calculations missed our marks against measured monolayers, as their changes of work function are off by 69 to 87%, mostly too negative, and their energies are unchecked. A second, harder search of 55 random layers found a packing over 0.1 eV lower for 3 of them, by up to 0.3 eV (16%). It moved their changes of work function, which depend strongly on the packing, by about 0.14 eV (12%) on average, and by up to 1.6 eV."], "members": [{"member": "R–COOH → RCOO* + ½ H₂", "rev-vdW-DF2": -1.12, "r²SCAN+rVV10": -1.38, "optB88-vdW": -1.65, "BEEF-vdW": -0.52}, {"member": "R–SH → RS* + ½ H₂", "rev-vdW-DF2": -1.53, "r²SCAN+rVV10": -1.68, "optB88-vdW": -1.92, "BEEF-vdW": -0.95}], "agreement": {"margin": 0.1, "all methods": {"on_each_member's_sign": {"agree": 2, "disagree": 0}, "on_each_pair's_order": {"agree": 1, "disagree": 0}}, "r²SCAN+rVV10 against rev-vdW-DF2": {"on_each_member's_sign": {"agree": 2, "disagree": 0}, "on_each_pair's_order": {"agree": 1, "disagree": 0}, "mean_difference": -0.205, "mean_absolute_difference_as_percent_of_the_mean_size": 15.5, "mean_absolute_difference_in_changes_between_members_as_percent_of_their_mean_size": 26.8}, "optB88-vdW against rev-vdW-DF2": {"on_each_member's_sign": {"agree": 2, "disagree": 0}, "on_each_pair's_order": {"agree": 1, "disagree": 0}, "mean_difference": -0.46, "mean_absolute_difference_as_percent_of_the_mean_size": 34.7, "mean_absolute_difference_in_changes_between_members_as_percent_of_their_mean_size": 34.1}, "BEEF-vdW against rev-vdW-DF2": {"on_each_member's_sign": {"agree": 2, "disagree": 0}, "on_each_pair's_order": {"agree": 1, "disagree": 0}, "mean_difference": 0.59, "mean_absolute_difference_as_percent_of_the_mean_size": 44.5, "mean_absolute_difference_in_changes_between_members_as_percent_of_their_mean_size": 4.9}}}, {"quantity": "the change of work function, in eV", "methods_and_checks": ["Plane-wave PAW DFT in VASP 6.6.1, at 0 K with no vibrations. rev-vdW-DF2 relaxed the structures, and r²SCAN+rVV10, optB88-vdW and BEEF-vdW are single points on those. These calculations missed our marks against measured monolayers, as their changes of work function are off by 69 to 87%, mostly too negative, and their energies are unchecked. A second, harder search of 55 random layers found a packing over 0.1 eV lower for 3 of them, by up to 0.3 eV (16%). It moved their changes of work function, which depend strongly on the packing, by about 0.14 eV (12%) on average, and by up to 1.6 eV."], "members": [{"member": "R–COOH → RCOO* + ½ H₂", "rev-vdW-DF2": -0.27, "r²SCAN+rVV10": -0.16, "optB88-vdW": -0.22, "BEEF-vdW": 0.0}, {"member": "R–SH → RS* + ½ H₂", "rev-vdW-DF2": -0.94, "r²SCAN+rVV10": -0.85, "optB88-vdW": -0.89, "BEEF-vdW": -0.69}], "agreement": {"margin": 0.3, "all methods": {"on_each_member's_sign": {"agree": 1, "disagree": 0, "too_close_to_tell": 1}, "on_each_pair's_order": {"agree": 1, "disagree": 0}}, "r²SCAN+rVV10 against rev-vdW-DF2": {"on_each_member's_sign": {"agree": 1, "disagree": 0, "too_close_to_tell": 1}, "on_each_pair's_order": {"agree": 1, "disagree": 0}, "mean_difference": 0.1, "mean_absolute_difference_as_percent_of_the_mean_size": 16.5, "mean_absolute_difference_in_changes_between_members_as_percent_of_their_mean_size": 3.0}, "optB88-vdW against rev-vdW-DF2": {"on_each_member's_sign": {"agree": 1, "disagree": 0, "too_close_to_tell": 1}, "on_each_pair's_order": {"agree": 1, "disagree": 0}, "mean_difference": 0.05, "mean_absolute_difference_as_percent_of_the_mean_size": 8.3, "mean_absolute_difference_in_changes_between_members_as_percent_of_their_mean_size": 0.0}, "BEEF-vdW against rev-vdW-DF2": {"on_each_member's_sign": {"agree": 1, "disagree": 0, "too_close_to_tell": 1}, "on_each_pair's_order": {"agree": 1, "disagree": 0}, "mean_difference": 0.26, "mean_absolute_difference_as_percent_of_the_mean_size": 43.0, "mean_absolute_difference_in_changes_between_members_as_percent_of_their_mean_size": 3.0}}}]}